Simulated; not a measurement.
{"series": "Ordered monolayers: R = octyl; bare Rh(111); 5.36 molecules per nm²", "what_changes": "the head", "about": "These values are gathered from the members' own records, and the series may have further members that aren't given here. A pair of members is compared in the methods that have both. The methods disagree on it if two put it in opposite orders, each by more than any stated margin, and it's otherwise too close to tell if one is within that margin. Signs are counted likewise. A percentage is null where the mean size is within the margin. Agreement between methods doesn't show that they're right.", "quantities": [{"quantity": "the energy of the equation, per molecule, in eV", "methods_and_checks": ["Plane-wave PAW DFT in VASP 6.6.1, at 0 K with no vibrations. rev-vdW-DF2 relaxed the structures, and r²SCAN+rVV10, optB88-vdW and BEEF-vdW are single points on those. These calculations missed our marks against measured monolayers, as their changes of work function are off by 69 to 87%, mostly too negative, and their energies are unchecked. A second, harder search of 55 random layers found a packing over 0.1 eV lower for 3 of them, by up to 0.3 eV (16%). It moved their changes of work function, which depend strongly on the packing, by about 0.14 eV (12%) on average, and by up to 1.6 eV."], "members": [{"member": "R–COOH → RCOO* + ½ H₂", "rev-vdW-DF2": -1.41, "r²SCAN+rVV10": -1.59, "optB88-vdW": -1.79, "BEEF-vdW": -1.07}, {"member": "R–C≡CH → RCC* + ½ H₂", "rev-vdW-DF2": -2.56, "r²SCAN+rVV10": -2.76, "optB88-vdW": -2.67, "BEEF-vdW": -1.97}, {"member": "R–NH₂ → RNH₂*", "rev-vdW-DF2": -1.53, "r²SCAN+rVV10": -1.65, "optB88-vdW": -1.8, "BEEF-vdW": -1.09}, {"member": "R–OH → RO* + ½ H₂", "rev-vdW-DF2": -0.8, "r²SCAN+rVV10": -0.9, "optB88-vdW": -1.12, "BEEF-vdW": -0.4}, {"member": "R–SH → RS* + ½ H₂", "rev-vdW-DF2": -2.42, "r²SCAN+rVV10": -2.58, "optB88-vdW": -2.63, "BEEF-vdW": -1.98}], "agreement": {"margin": 0.1, "all methods": {"on_each_member's_sign": {"agree": 5, "disagree": 0}, "on_each_pair's_order": {"agree": 8, "disagree": 0, "too_close_to_tell": 2}}, "r²SCAN+rVV10 against rev-vdW-DF2": {"on_each_member's_sign": {"agree": 5, "disagree": 0}, "on_each_pair's_order": {"agree": 9, "disagree": 0, "too_close_to_tell": 1}, "mean_difference": -0.152, "mean_absolute_difference_as_percent_of_the_mean_size": 8.7, "mean_absolute_difference_in_changes_between_members_as_percent_of_their_mean_size": 5.7}, "optB88-vdW against rev-vdW-DF2": {"on_each_member's_sign": {"agree": 5, "disagree": 0}, "on_each_pair's_order": {"agree": 8, "disagree": 0, "too_close_to_tell": 2}, "mean_difference": -0.258, "mean_absolute_difference_as_percent_of_the_mean_size": 14.8, "mean_absolute_difference_in_changes_between_members_as_percent_of_their_mean_size": 14.3}, "BEEF-vdW against rev-vdW-DF2": {"on_each_member's_sign": {"agree": 5, "disagree": 0}, "on_each_pair's_order": {"agree": 8, "disagree": 0, "too_close_to_tell": 2}, "mean_difference": 0.442, "mean_absolute_difference_as_percent_of_the_mean_size": 25.3, "mean_absolute_difference_in_changes_between_members_as_percent_of_their_mean_size": 11.9}}}, {"quantity": "the change of work function, in eV", "methods_and_checks": ["Plane-wave PAW DFT in VASP 6.6.1, at 0 K with no vibrations. rev-vdW-DF2 relaxed the structures, and r²SCAN+rVV10, optB88-vdW and BEEF-vdW are single points on those. These calculations missed our marks against measured monolayers, as their changes of work function are off by 69 to 87%, mostly too negative, and their energies are unchecked. A second, harder search of 55 random layers found a packing over 0.1 eV lower for 3 of them, by up to 0.3 eV (16%). It moved their changes of work function, which depend strongly on the packing, by about 0.14 eV (12%) on average, and by up to 1.6 eV."], "members": [{"member": "R–COOH → RCOO* + ½ H₂", "rev-vdW-DF2": -1.78, "r²SCAN+rVV10": -1.71, "optB88-vdW": -1.71, "BEEF-vdW": -1.56}, {"member": "R–C≡CH → RCC* + ½ H₂", "rev-vdW-DF2": -1.57, "r²SCAN+rVV10": -1.51, "optB88-vdW": -1.51, "BEEF-vdW": -1.39}, {"member": "R–NH₂ → RNH₂*", "rev-vdW-DF2": -3.38, "r²SCAN+rVV10": -3.41, "optB88-vdW": -3.36, "BEEF-vdW": -3.3}, {"member": "R–OH → RO* + ½ H₂", "rev-vdW-DF2": -1.66, "r²SCAN+rVV10": -1.57, "optB88-vdW": -1.61, "BEEF-vdW": -1.45}, {"member": "R–SH → RS* + ½ H₂", "rev-vdW-DF2": -2.0, "r²SCAN+rVV10": -1.96, "optB88-vdW": -1.94, "BEEF-vdW": -1.81}], "agreement": {"margin": 0.3, "all methods": {"on_each_member's_sign": {"agree": 5, "disagree": 0}, "on_each_pair's_order": {"agree": 6, "disagree": 0, "too_close_to_tell": 4}}, "r²SCAN+rVV10 against rev-vdW-DF2": {"on_each_member's_sign": {"agree": 5, "disagree": 0}, "on_each_pair's_order": {"agree": 6, "disagree": 0, "too_close_to_tell": 4}, "mean_difference": 0.046, "mean_absolute_difference_as_percent_of_the_mean_size": 2.8, "mean_absolute_difference_in_changes_between_members_as_percent_of_their_mean_size": 6.8}, "optB88-vdW against rev-vdW-DF2": {"on_each_member's_sign": {"agree": 5, "disagree": 0}, "on_each_pair's_order": {"agree": 6, "disagree": 0, "too_close_to_tell": 4}, "mean_difference": 0.052, "mean_absolute_difference_as_percent_of_the_mean_size": 2.5, "mean_absolute_difference_in_changes_between_members_as_percent_of_their_mean_size": 2.8}, "BEEF-vdW against rev-vdW-DF2": {"on_each_member's_sign": {"agree": 5, "disagree": 0}, "on_each_pair's_order": {"agree": 6, "disagree": 0, "too_close_to_tell": 4}, "mean_difference": 0.176, "mean_absolute_difference_as_percent_of_the_mean_size": 8.5, "mean_absolute_difference_in_changes_between_members_as_percent_of_their_mean_size": 7.8}}}]}